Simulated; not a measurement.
{"formula": "Sc2ZnIn3", "space_group": "Fmmm", "property": "plasma frequency and Fermi velocity", "method": {"name": "r²SCAN", "program": "The DFT code and BoltzTraP2 26.3.1", "known_error": "In our tests on 28 metals, its plasma frequencies missed the measured ones by 13% in the median and were mostly too high, most of all in the magnets Fe and FeSn, at 1.7 and 2.6 times the measured."}, "notes": ["BoltzTraP2 interpolated the bands from 7145 irreducible k-points. The sums over the Fermi surface are at 300 K, without spin–orbit coupling. The plasma frequency is Drude's, unscreened. All electrons are taken to have one mean free path λ, which isn't calculated. Correlations that make electrons heavier are left out."], "values": {"plasma_frequency_eV": 3.74, "rms_fermi_velocity_1e5_m_per_s": 4.92, "resistivity_times_mean_free_path_1e-16_ohm_m2": 18.4, "lowest_plasma_frequency_eV": 3.71, "highest_plasma_frequency_eV": 3.77, "resistivity_times_mean_free_path_along_best_axis_1e-16_ohm_m2": 17.9, "resistivity_times_mean_free_path_along_worst_axis_1e-16_ohm_m2": 19.1}, "structure": {"cell": {"a": 6.644, "b": 9.416, "c": 16.302}, "sites": [["Sc", "8f", 0.25, 0.25, 0.25], ["Sc", "8g", 0.2503, 0, 0], ["Zn", "8i", 0, 0, 0.3331], ["In", "8i", 0, 0, 0.1724], ["In", "16m", 0, 0.2419, 0.4137]], "relaxed_in": "r²SCAN", "starting_structure": "a guess, made by putting other elements into a known structure and scaling its cell"}, "ground_state": {"method": "r²SCAN", "program": "dft", "energy_above_hull_meV_per_atom": 62, "magnetic_order": "none"}, "notes_on_the_results": {"notes": ["The plasma frequency is 3.77 eV along b, 3.75 along c and 3.71 along a, with a root mean square of 3.74. On their own k-mesh, these sums have 0.47 states per eV and atom at the Fermi level.", "The resistivity times λ is 17.9 × 10⁻¹⁶ Ω m² along b, 18.2 along c and 19.1 along a, with a harmonic mean of 18.4."]}, "run_times": {"this_property": ["r²SCAN single point with band energies, 15 runs (12 atoms, 189 k-points): from 10 s (bands at 66 k-points) to 75 s (bands at 1,786 k-points) on 16 vCPUs (AMD EPYC), summing to 10 min.", "BoltzTraP2, band interpolation and Boltzmann transport, 5 runs (12 atoms, 7 bands): from 3 s (66 irreducible k-points) to 36 s (2,526 irreducible k-points) on 4 vCPUs (Intel Xeon), summing to 56 s.", "BoltzTraP2, band interpolation and Boltzmann transport (12 atoms, 7 bands, 7,145 irreducible k-points): 3.2 min on 32 vCPUs (AMD EPYC).", "Together these used 4.5 vCPU-hours."]}}